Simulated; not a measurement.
{"formula": "Zr5Mn4Ga", "space_group": "Pmmm", "property": "plasma frequency and Fermi velocity", "method": {"name": "r²SCAN", "program": "The DFT code and BoltzTraP2 26.3.1", "known_error": "In our tests on 28 metals, its plasma frequencies missed the measured ones by 13% in the median and were mostly too high, most of all in the magnets Fe and FeSn, at 1.7 and 2.6 times the measured."}, "notes": ["BoltzTraP2 interpolated the bands from 1752 irreducible k-points. The sums over the Fermi surface are at 300 K, without spin–orbit coupling. The plasma frequency is Drude's, unscreened. All electrons are taken to have one mean free path λ, which isn't calculated. Correlations that make electrons heavier are left out.", "These are the figures of the magnetic order that is given, and can change much with that order.", "The remaining notes are on the crystal's structure and ground state.", "r²SCAN can give a metal moments that are too large, or that the real one lacks, and can choose the wrong order.", "r²SCAN's large moments on Mn made several metals' volumes over 5% too large in our tests."], "caution": "The crystal's structure or ground state is in some doubt; see the notes after the results.", "structure": {"cell": {"a": 3.087, "b": 4.009, "c": 15.197}, "sites": [["Zr", "1a", 0, 0, 0], ["Zr", "2q", 0, 0, 0.1997], ["Zr", "2q", 0, 0, 0.4008], ["Mn", "2t", 0.5, 0.5, 0.1006], ["Mn", "2t", 0.5, 0.5, 0.2953], ["Ga", "1h", 0.5, 0.5, 0.5]], "relaxed_in": "r²SCAN", "starting_structure": "a guess, made by putting other elements into a known structure and scaling its cell"}, "values": {"plasma_frequency_eV": 1.98, "rms_fermi_velocity_1e5_m_per_s": 2.02, "resistivity_times_mean_free_path_1e-16_ohm_m2": 29.1, "lowest_plasma_frequency_eV": 1.59, "highest_plasma_frequency_eV": 2.59, "resistivity_times_mean_free_path_along_best_axis_1e-16_ohm_m2": 18.5, "resistivity_times_mean_free_path_along_worst_axis_1e-16_ohm_m2": 47.0}, "ground_state": {"method": "r²SCAN", "program": "dft", "energy_above_hull_meV_per_atom": 132, "magnetic_order": "antiferromagnetic"}, "notes_on_the_results": {"notes": ["The plasma frequency is 2.59 eV along a, 1.59 along b and 1.59 along c, with a root mean square of 1.98. On their own k-mesh, these sums have 0.69 states per eV and atom at the Fermi level.", "The resistivity times λ is 18.5 × 10⁻¹⁶ Ω m² along a, 35.7 along b and 47.0 along c, with a harmonic mean of 29.1.", "The remaining notes are on the crystal's structure and ground state.", "The crystal's relaxation began in space group P4/mmm with 10 atoms in the primitive cell, and didn't keep that symmetry.", "Against the structure on which the magnetic orders were first compared, the lowest one's relaxation strains the crystal by up to 14.8%."]}, "run_times": {"this_property": ["r²SCAN single point with band energies, 14 runs (20 atoms, 240 k-points, spin-polarised): from 59 s (bands at 50 k-points) to 2.9 min (bands at 320 k-points) on 16 vCPUs (AMD EPYC), summing to 32 min.", "BoltzTraP2, band interpolation and Boltzmann transport, 5 runs (20 atoms): from 4 s (26 bands, 50 irreducible k-points) to 28 s (28 bands, 1,752 irreducible k-points) on 4 vCPUs (AMD EPYC), summing to 48 s.", "Together these used 8.7 vCPU-hours."]}}